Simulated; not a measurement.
{"reaction": "CrO2Cl2 + Al(N(CH3)2)3 → CrO2(N(CH3)2)Cl + Al(N(CH3)2)2Cl", "what": "Exchange of ligands in the gas: Cl on Cr changes places with N(CH3)2 on the Al of Al(N(CH3)2)3.", "about": "One reaction of two uncharged molecules in the gas. The first is a precursor for atomic layer or chemical vapour deposition, a fragment of one or the product of its earlier exchanges, and the other a co-reactant, etchant, by-product or radical that it may meet. Such reactions run where doses overlap, and are only analogues of those on a surface. The reaction was listed by rule, so the same pair may react faster in another way, and its molecules may never have been made. Each is taken as a monomer, though some, such as BH3 and many of Al's, dimerise. Formulas show which atoms are joined, and no multiple bonds.", "method": {"program": "PySCF 2.15.1, in Gaussian basis sets with density fitting. Elements beyond Kr have scalar-relativistic core potentials, and lighter ones no relativity.", "search": "The learned potential OrbMol-v2 searched each molecule's shapes, conformers and spins. It sought the path from random guesses with the bonds half made, and by drawing the free molecules together, and followed each saddle down on both sides. Isomers of one complex are taken to interconvert freely.", "structures": "The lowest few forms of each molecule and the lowest path's saddles were relaxed in ωB97X-D3(BJ), in def2-TZVP with def2-SVP on C and H. So were that path's intermediates, and the reactants' complex and the deepest one where the potential binds them by over 34 kJ/mol, in one whole spin. That functional also gave the harmonic vibrations (by finite differences), the dipoles, the Mayer bond orders and the Hirshfeld charges, whose free atoms are spherical, spin-restricted Hartree–Fock ones.", "energies": "Single points on those structures in def2-TZVPD, with no counterpoise correction. ωB97M-V is the main method, and each molecule has the spin that is lowest in it. Open shells are unrestricted, and so is a singlet saddle, pair's complex or molecule with a partly filled d shell, where ωB97X-D3(BJ) finds that lower. Those states were tested for stability only in that functional, from which the others start. The d⁰ molecules of Cr, Ru and Os were tested too, unless a doubt says otherwise, but are taken as open shells only where all four functionals prefer that by 8 kJ/mol or more, since exact exchange favours it. Other singlet molecules are restricted and untested. r²SCAN has no exact exchange, and usually puts barriers too low. Spin–orbit coupling is left out, but for the levels of free O, OH and halogen atoms, which are from separate first-order PBE0 runs in our DFT code.", "thermal_terms": "Ideal gases at 1 bar, of rigid rotors with unscaled harmonic vibrations, each in one conformer. The entropy of modes under about 100 cm⁻¹ is damped by Grimme's formula. All the methods share these terms.", "rates": "Transition-state theory from the free reactants over each saddle, with Eckart's tunnelling. That is in series with their meeting, as hard spheres 5 Å across, and with the products' parting, by detailed balance with such a meeting (or for a single product, with its falling apart at kT/h). They're forward rates, in the limit of high pressure, with any complex in a steady state. An error of 10 kJ/mol changes one eightfold at 300 °C. The shared entropies' error can be tenfold too, and isn't in the spread."}, "known_errors": ["Against measurements on small molecules, ωB97M-V missed three of our five marks. Its reaction enthalpies are off by 7 kJ/mol on average (8%) in 27 cases with no transition metal, which passed, and by 20 (24%) in 14 with one, which missed. Its 16 rates of abstraction are off threefold on average, which passed. Its 12 other rates are off twentyfold, and their changes between like cases by 106%, which missed. The worst are its only two of transition metals: Ti(NMe2)4 with NH3 is ten million times too slow, for no known reason, and Fe(CO)4 with H2, which changes spin, 20,000 times too fast. Its 20 activation energies are off by 7 kJ/mol (42%), which missed. In that order CCSD(T), which lacks that Ti case, is off by 6%, 16%, elevenfold, eightfold and 21%. Four more cases have no calculated rate. Nearly all the rates are of silanes and germanes, and none is of Mo, W, Ru, Rh or Ir, nor of an exchange between centres, a silylation, an addition to an oxo or a transfer of O.", "In 47 random cases with a rate, most of them small, a separate search from other random starts gave one over ten times higher in 1 (2%), by 300,000 times, and over ten times lower in 2.", "DFT refines only the potential's lowest saddle for a stage, unless that fails. "], "molecules": {"CrO2Cl2": {"spin": "singlet", "reacting_bonds": ["Cr–Cl 2.11 Å, order 1.05"], "charges_e": ["Cr +0.70"], "dipole_D": 0.34, "symmetry_number": 2}, "Al(N(CH3)2)3": {"spin": "singlet", "reacting_bonds": ["Al–N 1.78 Å, order 1.11"], "charges_e": ["Al +0.58"], "dipole_D": 0.0, "symmetry_number": 6}, "CrO2(N(CH3)2)Cl": {"spin": "singlet", "reacting_bonds": ["Cr–N 1.75 Å, order 1.11"], "charges_e": ["Cr +0.68"], "dipole_D": 5.38, "symmetry_number": 1}, "Al(N(CH3)2)2Cl": {"spin": "singlet", "reacting_bonds": ["Al–Cl 2.10 Å, order 1.13"], "charges_e": ["Al +0.57"], "dipole_D": 2.26, "symmetry_number": 2}}, "reaction_enthalpy_at_298_K_kJ_mol": {"ωB97M-V": -107.3, "PW6B95-D3(BJ)": -107.2, "PBE0-D3(BJ)": -110.8, "r²SCAN-D4": -109.5, "range": "3.6 kJ/mol, 3% of their mean size", "signs": "agree"}, "of_which_zero_point_kJ_mol": 1.5, "reaction_entropy_at_298_K_J_mol_K": 22.1, "ωB97M-V_reaction_free_energy_at_1_bar_kJ_mol": {"100 °C": -115.3, "200 °C": -117.2, "300 °C": -119.1, "400 °C": -120.9}, "paths": [{"whole_spin": "singlet", "tries": 184, "path": "The lowest found. A lower one may exist.", "stages": [{"saddle_between": "the reactants' complex and the products' complex, by descents in DFT", "imaginary_mode_cm-1": "46i", "enthalpy_over_the_free_reactants_at_298_K_kJ_mol": {"ωB97M-V": -22.2, "PW6B95-D3(BJ)": -33.0, "PBE0-D3(BJ)": -32.1, "r²SCAN-D4": -47.5, "range": "25.3 kJ/mol, 75% of their mean size", "signs": "agree"}, "of_which_zero_point_kJ_mol": 1.9, "entropy_at_298_K_J_mol_K": -174.1, "parting": ["Cr–Cl 2.13 Å, order 0.98", "Al–N 1.79 Å, order 1.06"], "forming": ["Cr–N 3.40 Å, order 0.05", "Al–Cl 2.88 Å, order 0.13"], "charge_on_the_first_reactants_atoms_e": 0.09, "structure_Å": "Cr 0.00 0.00 0.00; Cl 0.17 0.09 2.12; Cl 1.17 1.57 -0.79; O -1.44 0.20 -0.48; O 0.55 -1.31 -0.56; Al -1.98 -1.69 2.84; C -0.71 -3.86 4.22; H -1.23 -4.43 3.43; H 0.37 -4.06 4.13; H -1.04 -4.28 5.19; N -1.02 -2.45 4.13; C -0.41 -1.67 5.19; H -0.66 -0.61 5.09; H 0.70 -1.76 5.17; H -0.74 -2.00 6.19; C -1.12 -3.46 0.78; H -0.19 -3.43 1.37; H -0.84 -3.34 -0.28; H -1.55 -4.48 0.88; N -2.04 -2.43 1.21; C -3.22 -2.35 0.36; H -3.75 -3.32 0.30; H -2.95 -2.06 -0.68; H -3.93 -1.60 0.74; C -3.50 -0.07 4.60; H -3.22 -0.90 5.26; H -3.06 0.86 5.03; H -4.60 0.04 4.65; N -3.04 -0.32 3.25; C -3.41 0.75 2.34; H -2.94 1.72 2.63; H -3.08 0.52 1.31; H -4.50 0.91 2.31"}]}], "rates": {"°C": [100, 200, 300, 400], "log10_rate_constant_cm3_per_molecule_and_s": {"ωB97M-V": [-12.6, -13.2, -13.6, -13.8], "PW6B95-D3(BJ)": [-11.1, -12.0, -12.6, -13.0], "PBE0-D3(BJ)": [-11.2, -12.1, -12.7, -13.1], "r²SCAN-D4": [-9.7, -10.4, -11.3, -11.9], "range": [2.9, 2.8, 2.3, 1.9]}, "ωB97M-V_log10_chance_per_collision": [-2.9, -3.6, -4.0, -4.3], "ωB97M-V_limited_at_300_°C_by": "a saddle", "ωB97M-V_tunnelling_factor_at_the_highest_saddle": [1.0, 1.0, 1.0, 1.0]}, "doubts": ["Some of these results are doubtful; see the notes after them."], "notes_on_the_results": {"doubts": ["On the potential the singlet saddle's descent towards the reactants stops in a strained form, about 38 kJ/mol over them. The way between the two wasn't sought, so the barrier may be higher.", "Its highest saddle lies below the free reactants in electronic energy, where transition-state theory overstates the rate. No barrier was sought on the way into the complex before it."]}, "run_times": ["search over shapes, conformers and spins, with the learned potential OrbMol-v2, 3 runs (5 to 20 atoms): 19 to 57 s each on 4 vCPUs (AMD EPYC).", "ωB97X-D3(BJ) relaxations and vibrations, and single points in four functionals, in PySCF, 5 runs (5 to 20 atoms): 191 to 1,545 s each on 8 vCPUs (AMD EPYC, Intel Xeon).", "search over shapes, conformers and spins, with the learned potential OrbMol-v2 (28 atoms): 123 s on 16 vCPUs (AMD EPYC).", "ωB97X-D3(BJ) relaxations and vibrations, and single points in four functionals, in PySCF (28 atoms): 1,302 s on 16 vCPUs (AMD EPYC).", "search for a reaction's path, with the learned potential OrbMol-v2, 2 runs (33 atoms): 2,303 to 2,663 s each on 16 vCPUs (AMD EPYC).", "ωB97X-D3(BJ) saddle search and vibrations, and single points in four functionals, in PySCF (33 atoms): 19,191 s on 32 vCPUs (AMD EPYC).", "ωB97X-D3(BJ) relaxation of a complex, in PySCF (33 atoms): 23,758 s on 32 vCPUs (AMD EPYC)."]}